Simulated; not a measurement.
{"material": "Pnma PtSi(101) on Pm-3m LaAlO₃(110)", "family": "metals on semiconductors and insulators", "design": {"substrate": "LaAlO3 Pm-3m", "film": "PtSi", "fit": 1}, "method": "One abrupt interface between two stoichiometric slabs in vacuum, at 0 K, with the film strained to the substrate. Indices are on the axes of each space group's standard setting. Each crystal was relaxed beforehand in r²SCAN+rVV10 in VASP. The learned potential PET-MAD ranked its faces and endings, and with D3 chose the arrangement, and but for magnetic metals and some other magnets set the film's thinning and inner displacements and each slab's far face, which DFT holds as they are. r²SCAN+rVV10 in our DFT code (PAW, 480 eV, dipole correction) relaxed up to 6 Å on each side of the interface, and the same atoms of each slab alone, for up to three pairs of endings. The values are those of the pair with the highest work of separation less the cost of its two cuts, which is the potential's less what the bare slabs gain in DFT. Band edges are those of the unstrained bulk crystals in HSE06, plus any spin–orbit shift from r²SCAN in VASP, lined up by the atoms' potentials in each slab's middle, and followed to the interface along any field there.", "check_against_measurements": {"summary": "The barriers were compared with published measurements on 249 pairs, whatever face was measured and with a pair's two barriers related by its measured gap, and were 0.45 eV off for electrons and 0.53 for holes (root mean square), with the largest misses on wide gaps. Their differences between two substrates under one metal beat predicting none, though for electrons only narrowly without the gaps of over 5 eV, but those between two metals on one substrate didn't: they were 0.44 eV off against 0.38, though 70% of those measured at 0.2 eV or more had the right sign. The works were compared with those of 62 pairs, mostly from liquid drops on ceramics or glass and then raised by 28% (the median by which the solid metals' calculated surface energies exceed their liquids' measured surface tensions), and were 0.76 J/m² too high on average, most of all on nitrides, SiC and diamond, and their differences were worse than predicting none (1.04 against 0.54 J/m²). The dipole is unchecked. Where two metals' barriers were calculated to differ by 0.65 eV or more, the measured difference was typically a third of that, so a ranking of metals is the calculation's, and may not hold in real contacts. The 25 electron barriers that were calculated at 0.6 eV or less, with 1.5 eV or more for holes, were 0.5 eV too low on average. About a fifth of the library was added after this comparison: most of its magnets, ordered alloys and semimetals, every crystal of over 24 atoms, and those with Pr, Nd or a noble gas. Eleven electron barriers with those metals, seven of them Cr's, were then 0.77 eV off, or 0.43 without Cr on BN, which was 2.2 eV too low. Three more were stopped unfinished.", "properties": {"electron barrier": {"bar": "missed, with an error in a change of substrate of 0.63 eV, against a bar of 0.40 and 1.31 for predicting no change", "least_change_taken_as_resolved": "0.65 eV"}, "hole barrier": {"bar": "missed, with an error in a change of substrate of 0.80 eV, against a bar of 0.40 and 1.71 for predicting no change", "least_change_taken_as_resolved": "0.8 eV"}}, "failed": {"a barrier's change between two metals on one substrate": "an error of 0.44 eV, against a bar of 0.40 and 0.38 for predicting no change", "work of separation": "an error in a change of 1.04 J/m², against a bar of 0.45 and 0.54 for predicting no change"}}, "known_limit": "Against measurements of liquid metals on crystals with a gap, this method's works of separation did worse than predicting no change. They are those of ideal, clean faces, and can be many times the measured ones, above all on diamond, SiC and nitrides.", "warnings": ["Nothing tests how far the two crystals would react in time, or whether this interface could be grown. Other faces, endings or oxygen contents can give very different values."], "caution": "Some of these results are doubtful; see the notes after them.", "substrate": {"formula": "LaAlO3", "space_group": "Pm-3m", "lattice_lengths_A": [3.775, 3.775, 3.775], "face": "(110)", "cells_in_the_ending": 1, "outer_planes_before_relaxing": "O, LaAlO at 1.3 Å, O₂ at 2.7 Å (the cut goes through a plane of O₂, and leaves it partly filled, with O)", "on_the_relaxed_bare_face": "each element's outermost atom lies at a depth of 0.0 Å for O, 0.9 Å for La and 1.1 Å for Al", "hse06_gap_eV": 4.87, "r2scan_rvv10_gap_without_spin_orbit_coupling_eV": 4.0, "spin_orbit_coupling_included": true, "bare_ionisation_energy_eV": 7.39, "bare_electron_affinity_eV": 2.52}, "film": {"formula": "PtSi", "space_group": "Pnma", "lattice_lengths_A": [5.611, 3.606, 5.932], "face": "(101)", "cells_in_the_ending": 1, "outer_planes_before_relaxing": "Pt₂Si, Si at 0.9 Å, Si at 1.7 Å, Pt₂Si at 2.5 Å", "on_the_relaxed_bare_face": "each element's outermost atom lies at a depth of 0.0 Å for Si and 0.1 Å for Pt", "note": "The lattice lengths are the unstrained crystal's, and the bare levels the strained film's.", "bare_work_function_eV": 5.09}, "fit": "2 cells of PtSi(101) on 3 of LaAlO₃(110), with [010] along [001], in 60.5 Å² and 153 atoms; the film is strained by +4.7% and −1.9% in the plane and −1.6% along its normal", "values": {"electron_barrier_eV": 1.2, "hole_barrier_eV": 3.67, "work_of_separation_J_per_m2": 1.32, "shortest_distance_across_A": 1.7, "interface_dipole_eV": 1.37}, "standard_errors": {}, "definitions": {"electron_barrier_eV": "The substrate's conduction edge less the Fermi level.", "hole_barrier_eV": "The Fermi level less the substrate's valence edge.", "work_of_separation_J_per_m2": "The energy to part the interface into two relaxed slabs, with the film still strained.", "shortest_distance_across_A": "The shortest distance between an atom of the substrate and one of the film.", "interface_dipole_eV": "How far joining raises the film's levels against the substrate's, from where a common vacuum level puts them."}, "search": ["the learned potential PET-MAD, with D3's dispersion, relaxed 32 placings, and has a work of separation of 1.56 J/m² for this one", "LaAlO₃ ends, before relaxing and in one cell of its face, in O, LaAlO at 1.3 Å, O₂ at 2.7 Å (the cut goes through a plane of O₂, and leaves it partly filled, with O)", "PtSi ends, before relaxing and in one cell of its face, in Pt₂Si, Si at 0.9 Å, Si at 1.7 Å, Pt₂Si at 2.5 Å"], "other_endings": [], "bonding": "shortest distance across 1.70 Å (Si–O, the film's atom first); contacts within 1.17 times their covalent radii and 0.7 Å of both atoms' shortest: Si–O 3.3 per nm² at 1.70–1.73 Å, Pt–O 1.7 per nm² at 2.11 Å, Pt–La 5.0 per nm² at 3.25–3.66 Å, Si–La 3.3 per nm² at 3.66–3.67 Å", "structure": {"cell_A": [[3.775, 0.0, 0.0], [0.0, 16.015, 0.0], [0.0, 0.0, 44.8]], "symbols": "O La Al O O O La Al O O O La Al O O O La Al O O O La Al O O O La Al O O O La Al O O O La Al O O O La Al O O O La Al O O O La Al O O O La Al O O O La Al O O O La Al O O O La Al O O O La Al O O O La Al O O O La Al O O O La Al O O O La Al O O O La Al O O Pt Pt Si Si Si Si Pt Pt Pt Pt Si Si Si Si Pt Pt Pt Pt Si Si Si Si Pt Pt Pt Pt Si Si Si Si Pt Pt Pt Pt Si Si Si Si Pt Pt Pt Pt Si Si Si Si Pt Pt", "substrate_atoms": 105, "positions_from_the_learned_potential_A": [[1.89, 4.32, 7.2], [0.0, 5.28, 8.16], [1.89, 2.82, 8.27], [0.0, 2.53, 8.1], [1.89, 1.28, 9.4], [1.89, 3.9, 9.72], [3.77, 2.65, 10.91], [1.89, 5.34, 10.88], [0.0, 5.36, 10.88], [1.89, 4.06, 12.29], [1.89, 1.38, 12.17], [0.0, 0.0, 13.56], [1.89, 2.67, 13.56], [0.0, 2.67, 13.56], [1.89, 1.33, 14.89], [1.89, 4.0, 14.89], [0.0, 2.67, 16.23], [1.89, 0.0, 16.23], [0.0, 0.0, 16.23], [1.89, 4.0, 17.56], [1.89, 1.33, 17.56], [0.0, 0.0, 18.89], [1.89, 2.67, 18.89], [0.0, 2.67, 18.89], [1.89, 1.38, 20.28], [1.89, 4.05, 20.19], [3.77, 2.69, 21.51], [1.89, 16.0, 21.54], [0.0, 0.0, 21.55], [1.89, 3.86, 22.74], [1.89, 1.18, 23.05], [0.0, 15.96, 24.17], [1.89, 2.7, 24.1], [3.77, 2.48, 24.22], [1.88, 4.07, 25.28], [1.89, 9.66, 7.2], [0.0, 10.61, 8.16], [1.89, 8.16, 8.27], [0.0, 7.87, 8.1], [1.89, 6.62, 9.4], [1.89, 9.23, 9.72], [3.77, 7.99, 10.91], [1.89, 10.68, 10.88], [0.0, 10.7, 10.88], [1.89, 9.4, 12.29], [1.89, 6.72, 12.17], [0.0, 5.34, 13.56], [1.89, 8.01, 13.56], [0.0, 8.01, 13.56], [1.89, 6.67, 14.89], [1.89, 9.34, 14.89], [0.0, 8.01, 16.23], [1.89, 5.34, 16.23], [0.0, 5.34, 16.23], [1.89, 9.34, 17.56], [1.89, 6.67, 17.56], [0.0, 5.34, 18.89], [1.89, 8.01, 18.89], [0.0, 8.01, 18.89], [1.89, 6.73, 20.32], [1.89, 9.39, 20.18], [3.77, 8.0, 21.53], [1.89, 5.33, 21.62], [3.77, 5.36, 21.6], [1.89, 9.21, 22.76], [1.89, 6.5, 23.17], [3.77, 5.35, 24.49], [1.89, 8.07, 24.13], [0.0, 7.92, 24.24], [1.89, 9.47, 25.31], [1.89, 15.0, 7.2], [0.0, 15.95, 8.16], [1.89, 13.5, 8.27], [0.0, 13.21, 8.1], [1.89, 11.96, 9.4], [1.89, 14.57, 9.72], [3.77, 13.32, 10.91], [1.89, 0.0, 10.88], [0.0, 0.02, 10.88], [1.89, 14.74, 12.29], [1.89, 12.06, 12.17], [0.0, 10.68, 13.56], [1.89, 13.35, 13.56], [0.0, 13.35, 13.56], [1.89, 12.01, 14.89], [1.89, 14.68, 14.89], [0.0, 13.35, 16.23], [1.89, 10.68, 16.23], [0.0, 10.68, 16.23], [1.89, 14.68, 17.56], [1.89, 12.01, 17.56], [0.0, 10.68, 18.89], [1.89, 13.35, 18.89], [0.0, 13.35, 18.89], [1.89, 12.05, 20.3], [1.89, 14.72, 20.17], [3.77, 13.33, 21.52], [1.89, 10.65, 21.59], [0.0, 10.7, 21.59], [1.89, 14.55, 22.74], [1.89, 11.85, 23.1], [0.0, 10.76, 24.37], [1.89, 13.36, 24.17], [0.0, 13.26, 24.14], [1.89, 14.85, 25.2], [1.84, 5.23, 37.49], [3.74, 1.17, 37.45], [3.73, 6.74, 37.6], [3.75, 3.53, 36.9], [1.86, 1.4, 36.09], [1.87, 6.11, 35.34], [1.86, 3.67, 35.12], [3.75, 7.61, 35.11], [1.86, 1.3, 33.63], [3.75, 5.27, 33.58], [3.75, 2.87, 33.5], [3.75, 7.61, 32.74], [1.86, 5.54, 32.05], [1.86, 2.29, 31.31], [1.87, 7.86, 31.2], [3.73, 3.9, 31.2], [1.82, 5.6, 29.63], [3.77, 1.58, 29.74], [3.73, 7.23, 29.5], [3.77, 3.85, 28.76], [1.88, 1.74, 27.93], [1.89, 6.62, 27.31], [1.89, 4.16, 27.34], [0.0, 8.13, 27.36], [1.84, 13.24, 37.49], [3.74, 9.18, 37.45], [3.73, 14.74, 37.6], [3.75, 11.54, 36.9], [1.86, 9.4, 36.09], [1.87, 14.12, 35.34], [1.86, 11.68, 35.12], [3.75, 15.62, 35.11], [1.86, 9.3, 33.63], [3.75, 13.28, 33.58], [3.75, 10.88, 33.5], [3.75, 15.61, 32.74], [1.86, 13.55, 32.05], [1.86, 10.28, 31.18], [1.88, 15.88, 31.2], [3.73, 11.88, 31.22], [1.83, 13.51, 29.68], [3.75, 9.7, 29.68], [3.74, 15.07, 29.54], [0.0, 11.94, 28.61], [1.89, 9.72, 27.01], [1.89, 14.64, 26.88], [1.89, 12.19, 27.14], [3.77, 0.12, 27.45]], "relaxed_positions_A": [[1.89, 4.32, 7.2], [0.0, 5.28, 8.16], [1.89, 2.82, 8.27], [0.0, 2.53, 8.1], [1.89, 1.28, 9.4], [1.89, 3.9, 9.72], [3.77, 2.65, 10.91], [1.89, 5.34, 10.88], [0.0, 5.36, 10.88], [1.89, 4.06, 12.29], [1.89, 1.38, 12.17], [0.0, 0.0, 13.56], [1.89, 2.67, 13.56], [0.0, 2.67, 13.56], [1.89, 1.33, 14.89], [1.89, 4.0, 14.89], [0.0, 2.67, 16.23], [1.89, 0.0, 16.23], [0.0, 0.0, 16.23], [1.89, 4.0, 17.56], [1.89, 1.33, 17.56], [0.0, 0.0, 18.89], [1.89, 2.67, 18.89], [0.0, 2.67, 18.89], [1.89, 1.39, 20.29], [1.89, 4.07, 20.17], [3.77, 2.69, 21.53], [1.89, 15.99, 21.55], [-0.0, 0.02, 21.55], [1.89, 3.85, 22.73], [1.89, 1.19, 23.06], [0.0, 15.97, 24.19], [1.89, 2.72, 24.11], [3.77, 2.5, 24.23], [1.89, 4.11, 25.26], [1.89, 9.66, 7.2], [0.0, 10.61, 8.16], [1.89, 8.16, 8.27], [0.0, 7.87, 8.1], [1.89, 6.62, 9.4], [1.89, 9.23, 9.72], [3.77, 7.99, 10.91], [1.89, 10.68, 10.88], [0.0, 10.7, 10.88], [1.89, 9.4, 12.29], [1.89, 6.72, 12.17], [0.0, 5.34, 13.56], [1.89, 8.01, 13.56], [0.0, 8.01, 13.56], [1.89, 6.67, 14.89], [1.89, 9.34, 14.89], [0.0, 8.01, 16.23], [1.89, 5.34, 16.23], [0.0, 5.34, 16.23], [1.89, 9.34, 17.56], [1.89, 6.67, 17.56], [0.0, 5.34, 18.89], [1.89, 8.01, 18.89], [0.0, 8.01, 18.89], [1.89, 6.74, 20.33], [1.89, 9.4, 20.18], [3.77, 7.99, 21.57], [1.89, 5.33, 21.62], [3.78, 5.36, 21.59], [1.89, 9.21, 22.77], [1.89, 6.51, 23.17], [3.77, 5.33, 24.53], [1.89, 8.09, 24.16], [-0.0, 7.92, 24.28], [1.89, 9.5, 25.35], [1.89, 15.0, 7.2], [0.0, 15.95, 8.16], [1.89, 13.5, 8.27], [0.0, 13.21, 8.1], [1.89, 11.96, 9.4], [1.89, 14.57, 9.72], [3.77, 13.32, 10.91], [1.89, 0.0, 10.88], [0.0, 0.02, 10.88], [1.89, 14.74, 12.29], [1.89, 12.06, 12.17], [0.0, 10.68, 13.56], [1.89, 13.35, 13.56], [0.0, 13.35, 13.56], [1.89, 12.01, 14.89], [1.89, 14.68, 14.89], [0.0, 13.35, 16.23], [1.89, 10.68, 16.23], [0.0, 10.68, 16.23], [1.89, 14.68, 17.56], [1.89, 12.01, 17.56], [0.0, 10.68, 18.89], [1.89, 13.35, 18.89], [0.0, 13.35, 18.89], [1.89, 12.06, 20.3], [1.89, 14.74, 20.16], [3.77, 13.32, 21.54], [1.89, 10.65, 21.59], [0.0, 10.69, 21.58], [1.89, 14.55, 22.73], [1.89, 11.86, 23.08], [-0.0, 10.8, 24.39], [1.89, 13.37, 24.17], [0.0, 13.28, 24.12], [1.89, 14.87, 25.2], [1.84, 5.25, 37.5], [3.74, 1.19, 37.47], [3.73, 6.75, 37.62], [3.75, 3.55, 36.91], [1.86, 1.41, 36.11], [1.87, 6.13, 35.35], [1.86, 3.69, 35.14], [3.75, 7.63, 35.12], [1.86, 1.31, 33.64], [3.75, 5.29, 33.59], [3.75, 2.88, 33.51], [3.75, 7.62, 32.75], [1.86, 5.55, 32.06], [1.87, 2.32, 31.32], [1.87, 7.91, 31.23], [3.75, 3.93, 31.17], [1.85, 5.66, 29.66], [3.76, 1.58, 29.74], [3.74, 7.24, 29.5], [3.76, 3.84, 28.7], [1.88, 1.79, 27.97], [1.88, 6.66, 27.38], [1.88, 4.22, 27.37], [-0.01, 8.17, 27.37], [1.84, 13.26, 37.5], [3.74, 9.19, 37.47], [3.73, 14.76, 37.62], [3.75, 11.56, 36.91], [1.86, 9.42, 36.11], [1.87, 14.14, 35.35], [1.86, 11.69, 35.14], [3.75, 15.63, 35.12], [1.86, 9.32, 33.64], [3.75, 13.29, 33.59], [3.75, 10.89, 33.51], [3.75, 15.63, 32.75], [1.86, 13.56, 32.06], [1.87, 10.32, 31.17], [1.87, 15.91, 31.26], [3.75, 11.91, 31.21], [1.86, 13.62, 29.68], [3.75, 9.69, 29.71], [3.75, 15.12, 29.53], [-0.01, 11.9, 28.6], [1.88, 9.8, 27.06], [1.89, 14.67, 26.88], [1.88, 12.23, 27.18], [3.78, 0.11, 27.43]], "largest_force_eV_per_A": 0.026}, "notes_on_the_results": {"warnings": ["LaAlO₃'s bare levels, and so the dipole, are those of its partly filled plane, and may be far from a real surface's. So may the line-up, where the crystals hardly bond."]}, "run_times": ["structure search with the learned potential PET-MAD and D3 (153 atoms): 418 s on 16 vCPUs (AMD EPYC).", "r²SCAN+rVV10 potentials and edges of a bulk crystal in our DFT code (5 atoms): 4 s on 16 vCPUs (AMD EPYC).", "HSE06 band edges of a bulk crystal in our DFT code (5 atoms): 5 s on 16 vCPUs (AMD EPYC).", "r²SCAN+rVV10 relaxation of a slab in our DFT code, 3 runs (48 to 153 atoms): 119 to 695 s each on 16 vCPUs (AMD EPYC).", "r²SCAN+rVV10 single point of a slab in our DFT code, 3 runs (48 to 153 atoms): 42 to 303 s each on 16 vCPUs (AMD EPYC, Intel Xeon)."]}